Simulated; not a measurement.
{"reaction": "WH(NH2)Cp2 + NH3 → W(NH2)2Cp2 + H2", "what": "Protolysis in the gas: the NH2 of NH3 takes the place of H on W, and that leaves with its H.", "abbreviations": {"Cp": "cyclopentadienyl, C5H5"}, "about": "One reaction of two uncharged molecules in the gas. The first is a precursor for atomic layer or chemical vapour deposition, a fragment of one or the product of its earlier exchanges, and the other a co-reactant, etchant, by-product or radical that it may meet. Such reactions run where doses overlap, and are only analogues of those on a surface. The reaction was listed by rule, so the same pair may react faster in another way, and its molecules may never have been made. Each is taken as a monomer, though some, such as BH3 and many of Al's, dimerise. Formulas show which atoms are joined, and no multiple bonds.", "method": {"program": "PySCF 2.15.1, in Gaussian basis sets with density fitting. Elements beyond Kr have scalar-relativistic core potentials, and lighter ones no relativity.", "search": "The learned potential OrbMol-v2 searched each molecule's shapes, conformers and spins. It sought the path from random guesses with the bonds half made, and by drawing the free molecules together, and followed each saddle down on both sides. Isomers of one complex are taken to interconvert freely.", "structures": "The lowest few forms of each molecule and the lowest path's saddles were relaxed in ωB97X-D3(BJ), in def2-TZVP with def2-SVP on C and H. So were that path's intermediates, and the reactants' complex and the deepest one where the potential binds them by over 34 kJ/mol, in one whole spin. That functional also gave the harmonic vibrations (by finite differences), the dipoles, the Mayer bond orders and the Hirshfeld charges, whose free atoms are spherical, spin-restricted Hartree–Fock ones.", "energies": "Single points on those structures in def2-TZVPD, with no counterpoise correction. ωB97M-V is the main method, and each molecule has the spin that is lowest in it. Open shells are unrestricted, and so is a singlet saddle, pair's complex or molecule with a partly filled d shell, where ωB97X-D3(BJ) finds that lower. Those states were tested for stability only in that functional, from which the others start. The d⁰ molecules of Cr, Ru and Os were tested too, unless a doubt says otherwise, but are taken as open shells only where all four functionals prefer that by 8 kJ/mol or more, since exact exchange favours it. Other singlet molecules are restricted and untested. r²SCAN has no exact exchange, and usually puts barriers too low. Spin–orbit coupling is left out, but for the levels of free O, OH and halogen atoms, which are from separate first-order PBE0 runs in our DFT code.", "thermal_terms": "Ideal gases at 1 bar, of rigid rotors with unscaled harmonic vibrations, each in one conformer. The entropy of modes under about 100 cm⁻¹ is damped by Grimme's formula. All the methods share these terms.", "rates": "Transition-state theory from the free reactants over each saddle, with Eckart's tunnelling. That is in series with their meeting, as hard spheres 5 Å across, and with the products' parting, by detailed balance with such a meeting (or for a single product, with its falling apart at kT/h). They're forward rates, in the limit of high pressure, with any complex in a steady state. An error of 10 kJ/mol changes one eightfold at 300 °C. The shared entropies' error can be tenfold too, and isn't in the spread."}, "known_errors": ["Against measurements on small molecules, ωB97M-V missed three of our five marks. Its reaction enthalpies are off by 7 kJ/mol on average (8%) in 27 cases with no transition metal, which passed, and by 20 (24%) in 14 with one, which missed. Its 16 rates of abstraction are off threefold on average, which passed. Its 12 other rates are off twentyfold, and their changes between like cases by 106%, which missed. The worst are its only two of transition metals: Ti(NMe2)4 with NH3 is ten million times too slow, for no known reason, and Fe(CO)4 with H2, which changes spin, 20,000 times too fast. Its 20 activation energies are off by 7 kJ/mol (42%), which missed. In that order CCSD(T), which lacks that Ti case, is off by 6%, 16%, elevenfold, eightfold and 21%. Four more cases have no calculated rate. Nearly all the rates are of silanes and germanes, and none is of Mo, W, Ru, Rh or Ir, nor of an exchange between centres, a silylation, an addition to an oxo or a transfer of O.", "In 47 random cases with a rate, most of them small, a separate search from other random starts gave one over ten times higher in 1 (2%), by 300,000 times, and over ten times lower in 2.", "DFT refines only the potential's lowest saddle for a stage, unless that fails. "], "molecules": {"WH(NH2)Cp2": {"spin": "singlet", "reacting_bonds": ["W–H 1.70 Å, order 0.89"], "charges_e": ["W +0.31"], "dipole_D": 1.64, "symmetry_number": 1}, "NH3": {"spin": "singlet", "reacting_bonds": ["H–N 1.01 Å, order 1.00"], "dipole_D": 1.7, "symmetry_number": 3}, "W(NH2)2Cp2": {"spin": "singlet", "reacting_bonds": ["W–N 2.07 Å, order 1.03"], "charges_e": ["W +0.41"], "dipole_D": 1.94, "symmetry_number": 2}, "H2": {"spin": "singlet", "reacting_bonds": ["H–H 0.76 Å, order 1.00"], "dipole_D": 0.0, "symmetry_number": 2}}, "reaction_enthalpy_at_298_K_kJ_mol": {"ωB97M-V": 45.9, "PW6B95-D3(BJ)": 42.7, "PBE0-D3(BJ)": 49.9, "r²SCAN-D4": 36.9, "range": "13.0 kJ/mol, 30% of their mean size", "signs": "agree"}, "of_which_zero_point_kJ_mol": -15.1, "reaction_entropy_at_298_K_J_mol_K": -44.4, "ωB97M-V_reaction_free_energy_at_1_bar_kJ_mol": {"100 °C": 62.3, "200 °C": 66.2, "300 °C": 69.7, "400 °C": 72.9}, "paths": [{"whole_spin": "singlet", "tries": 248, "path": "The lowest found. A lower one may exist.", "stages": [{"saddle_between": "the reactants' complex and the products' complex, by descents on the potential, whose saddle is like this one", "imaginary_mode_cm-1": "1251i", "enthalpy_over_the_free_reactants_at_298_K_kJ_mol": {"ωB97M-V": 177.2, "PW6B95-D3(BJ)": 184.9, "PBE0-D3(BJ)": 169.0, "r²SCAN-D4": 152.8, "range": "32.1 kJ/mol, 19% of their mean size", "signs": "agree"}, "of_which_zero_point_kJ_mol": -7.3, "entropy_at_298_K_J_mol_K": -147.7, "parting": ["W–H 1.87 Å, order 0.47", "H–N 1.39 Å, order 0.33"], "forming": ["W–N 2.11 Å, order 0.74", "H–H 1.01 Å, order 0.45"], "other_bonds_between_the_two": ["W–H 1.91 Å, order 0.24"], "charge_on_the_first_reactants_atoms_e": -0.03, "structure_Å": "W 0.00 0.00 0.00; C -3.16 0.50 0.00; H -3.13 1.53 0.36; C -4.07 -0.02 -0.87; H -4.89 0.52 -1.34; C -3.75 -1.43 -1.09; H -4.29 -2.10 -1.75; C -2.65 -1.75 -0.34; H -2.18 -2.73 -0.29; C -2.17 -0.54 0.36; H -2.03 -0.67 1.45; C 0.05 -0.80 -2.12; H -0.11 -1.86 -2.33; C 1.29 -0.17 -1.73; H 2.27 -0.64 -1.69; C 1.01 1.25 -1.54; H 1.75 2.02 -1.32; C -0.37 1.45 -1.83; H -0.92 2.38 -1.72; C -0.95 0.21 -2.17; H -2.01 0.03 -2.35; H 1.57 0.36 0.95; N 0.31 -1.66 0.99; H 1.18 -1.94 1.42; H -0.37 -2.41 1.08; N -0.36 1.54 1.41; H 0.88 0.91 1.43; H -0.01 2.48 1.31; H -1.18 1.52 1.99"}]}], "rates": {"°C": [100, 200, 300, 400], "log10_rate_constant_cm3_per_molecule_and_s": {"ωB97M-V": [-38.4, -33.2, -29.8, -27.3], "PW6B95-D3(BJ)": [-39.5, -34.1, -30.5, -27.9], "PBE0-D3(BJ)": [-37.3, -32.3, -29.0, -26.6], "r²SCAN-D4": [-35.0, -30.5, -27.5, -25.4], "range": [4.5, 3.6, 3.0, 2.5]}, "ωB97M-V_log10_chance_per_collision": [-29.2, -24.0, -20.6, -18.1], "ωB97M-V_limited_at_300_°C_by": "a saddle", "ωB97M-V_tunnelling_factor_at_the_highest_saddle": [3.3, 2.0, 1.6, 1.4]}, "run_times": ["search over shapes, conformers and spins, with the learned potential OrbMol-v2, 2 runs (25 to 27 atoms): 275 to 389 s each on 16 vCPUs (AMD EPYC).", "ωB97X-D3(BJ) relaxations and vibrations, and single points in four functionals, in PySCF (25 atoms): 6,112 s on 8 vCPUs (AMD EPYC).", "search over shapes, conformers and spins, with the learned potential OrbMol-v2, 2 runs (2 to 4 atoms): 12 s each on 4 vCPUs (AMD EPYC, Intel Xeon).", "ωB97X-D3(BJ) relaxations and vibrations, and single points in four functionals, in PySCF, 2 runs (2 to 4 atoms): 8 to 16 s each on 4 vCPUs (AMD EPYC).", "ωB97X-D3(BJ) relaxations and vibrations, and single points in four functionals, in PySCF (27 atoms): 5,803 s on 16 vCPUs (AMD EPYC).", "search for a reaction's path, with the learned potential OrbMol-v2, 2 runs (29 atoms): 2,438 to 3,113 s each on 16 vCPUs (AMD EPYC).", "ωB97X-D3(BJ) saddle search and vibrations, and single points in four functionals, in PySCF (29 atoms): 2,408 s on 16 vCPUs (AMD EPYC)."]}